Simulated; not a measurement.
{"reaction": "CoCp(CO) + N2O → CoOCp(CO) + N2", "what": "Oxidation in the gas: N2O gives its O to the metal.", "abbreviations": {"Cp": "cyclopentadienyl, C5H5"}, "about": "One reaction of two uncharged molecules in the gas. The first is a precursor for atomic layer or chemical vapour deposition, a fragment of one or the product of its earlier exchanges, and the other a co-reactant, etchant, by-product or radical that it may meet. Such reactions run where doses overlap, and are only analogues of those on a surface. The reaction was listed by rule, so the same pair may react faster in another way, and its molecules may never have been made. Each is taken as a monomer, though some, such as BH3 and many of Al's, dimerise. Formulas show which atoms are joined, and no multiple bonds.", "method": {"program": "PySCF 2.15.1, in Gaussian basis sets with density fitting. Elements beyond Kr have scalar-relativistic core potentials, and lighter ones no relativity.", "search": "The learned potential OrbMol-v2 searched each molecule's shapes, conformers and spins. It sought the path from random guesses with the bonds half made, and by drawing the free molecules together, and followed each saddle down on both sides. Isomers of one complex are taken to interconvert freely.", "structures": "The lowest few forms of each molecule and the lowest path's saddles were relaxed in ωB97X-D3(BJ), in def2-TZVP with def2-SVP on C and H. So were that path's intermediates, and the reactants' complex and the deepest one where the potential binds them by over 34 kJ/mol, in one whole spin. That functional also gave the harmonic vibrations (by finite differences), the dipoles, the Mayer bond orders and the Hirshfeld charges, whose free atoms are spherical, spin-restricted Hartree–Fock ones.", "energies": "Single points on those structures in def2-TZVPD, with no counterpoise correction. ωB97M-V is the main method, and each molecule has the spin that is lowest in it. Open shells are unrestricted, and so is a singlet saddle, pair's complex or molecule with a partly filled d shell, where ωB97X-D3(BJ) finds that lower. Those states were tested for stability only in that functional, from which the others start. The d⁰ molecules of Cr, Ru and Os were tested too, unless a doubt says otherwise, but are taken as open shells only where all four functionals prefer that by 8 kJ/mol or more, since exact exchange favours it. Other singlet molecules are restricted and untested. r²SCAN has no exact exchange, and usually puts barriers too low. Spin–orbit coupling is left out, but for the levels of free O, OH and halogen atoms, which are from separate first-order PBE0 runs in our DFT code.", "CCSD(T)": "On restricted Hartree–Fock orbitals with a frozen core, in def2-TZVPP, plus MP2's change on going to def2-QZVPP. It isn't extrapolated to a complete basis. Transition metals' outer s and p shells, and the d shells of Ga to Br and In to I, are correlated in these valence bases with no counterpoise correction, which overbinds their saddles and complexes (by up to 26 kJ/mol, or 39%, in a few tests in MP2).", "thermal_terms": "Ideal gases at 1 bar, of rigid rotors with unscaled harmonic vibrations, each in one conformer. The entropy of modes under about 100 cm⁻¹ is damped by Grimme's formula. All the methods share these terms.", "rates": "Transition-state theory from the free reactants over each saddle, with Eckart's tunnelling. That is in series with their meeting, as hard spheres 5 Å across, and with the products' parting, by detailed balance with such a meeting (or for a single product, with its falling apart at kT/h). They're forward rates, in the limit of high pressure, with any complex in a steady state. An error of 10 kJ/mol changes one eightfold at 300 °C. The shared entropies' error can be tenfold too, and isn't in the spread."}, "known_errors": ["Against measurements on small molecules, ωB97M-V missed three of our five marks. Its reaction enthalpies are off by 7 kJ/mol on average (8%) in 27 cases with no transition metal, which passed, and by 20 (24%) in 14 with one, which missed. Its 16 rates of abstraction are off threefold on average, which passed. Its 12 other rates are off twentyfold, and their changes between like cases by 106%, which missed. The worst are its only two of transition metals: Ti(NMe2)4 with NH3 is ten million times too slow, for no known reason, and Fe(CO)4 with H2, which changes spin, 20,000 times too fast. Its 20 activation energies are off by 7 kJ/mol (42%), which missed. In that order CCSD(T), which lacks that Ti case, is off by 6%, 16%, elevenfold, eightfold and 21%. Four more cases have no calculated rate. Nearly all the rates are of silanes and germanes, and none is of Mo, W, Ru, Rh or Ir, nor of an exchange between centres, a silylation, an addition to an oxo or a transfer of O.", "In 47 random cases with a rate, most of them small, a separate search from other random starts gave one over ten times higher in 1 (2%), by 300,000 times, and over ten times lower in 2.", "DFT refines only the potential's lowest saddle for a stage, unless that fails. "], "molecules": {"CoCp(CO)": {"spin": "triplet", "charges_e": ["Co +0.15"], "dipole_D": 1.0, "symmetry_number": 1}, "N2O": {"spin": "singlet", "reacting_bonds": ["N–O 1.18 Å, order 1.74"], "charges_e": ["N +0.22"], "dipole_D": 0.16, "symmetry_number": 1}, "CoOCp(CO)": {"spin": "triplet", "other_spins_over_it_kJ_mol": {"singlet, as one determinant that mixes spins (⟨S²⟩ is 1.03 in ωB97M-V), so the pure spin's gap can be twice this": {"ωB97M-V": 22.8, "PW6B95-D3(BJ)": 25.4, "PBE0-D3(BJ)": 25.6, "r²SCAN-D4": 31.0}}, "reacting_bonds": ["Co–O 1.66 Å, order 1.45"], "charges_e": ["Co +0.14"], "dipole_D": 3.3, "symmetry_number": 1}, "N2": {"spin": "singlet", "dipole_D": 0.0, "symmetry_number": 2}}, "reaction_enthalpy_at_298_K_kJ_mol": {"ωB97M-V": -123.7, "PW6B95-D3(BJ)": -106.7, "PBE0-D3(BJ)": -91.3, "r²SCAN-D4": -139.6, "CCSD(T)": -180.0, "range": "88.7 kJ/mol, 69% of their mean size", "signs": "agree"}, "of_which_zero_point_kJ_mol": -6.2, "reaction_entropy_at_298_K_J_mol_K": -5.5, "ωB97M-V_reaction_free_energy_at_1_bar_kJ_mol": {"100 °C": -121.7, "200 °C": -121.3, "300 °C": -121.1, "400 °C": -120.8}, "paths": [{"whole_spin": "triplet", "tries": 648, "path": "The lowest found. A lower one may exist.", "stages": [{"saddle_between": "the reactants' complex and an intermediate with both the old and the new bonds, by descents on the potential, whose saddle is like this one", "imaginary_mode_cm-1": "298i", "enthalpy_over_the_free_reactants_at_298_K_kJ_mol": {"ωB97M-V": 81.4, "PW6B95-D3(BJ)": 87.0, "PBE0-D3(BJ)": 90.3, "r²SCAN-D4": 53.1, "range": "37.2 kJ/mol, 48% of their mean size", "signs": "agree"}, "of_which_zero_point_kJ_mol": -1.2, "entropy_at_298_K_J_mol_K": -154.5, "parting": ["N–O 1.29 Å, order 1.21"], "forming": ["Co–O 2.18 Å, order 0.39"], "other_bonds_between_the_two": ["Co–N 2.22 Å, order 0.39", "Co–N 2.41 Å, order 0.13"], "charge_on_the_first_reactants_atoms_e": 0.34, "spin_on_them": 1.16, "structure_Å": "Co 0.00 0.00 0.00; C 0.01 -2.15 -0.05; H -0.48 -2.76 -0.81; C -0.53 -1.74 1.17; H -1.54 -1.93 1.52; C 0.44 -0.90 1.82; H 0.31 -0.39 2.77; C 1.64 -0.91 1.04; H 2.55 -0.35 1.27; C 1.37 -1.61 -0.15; H 2.05 -1.77 -0.98; C -0.26 0.37 -1.75; O -0.40 0.55 -2.86; N -1.62 1.33 0.70; N -0.78 2.14 0.80; O 0.48 2.06 0.52"}, {"saddle_between": "an intermediate with both the old and the new bonds and the products' complex, by descents on the potential, whose saddle is like this one", "imaginary_mode_cm-1": "561i", "enthalpy_over_the_free_reactants_at_298_K_kJ_mol": {"ωB97M-V": 37.7, "PW6B95-D3(BJ)": 54.0, "PBE0-D3(BJ)": 56.6, "r²SCAN-D4": 12.9, "range": "43.7 kJ/mol, 108% of their mean size", "signs": "agree"}, "of_which_zero_point_kJ_mol": -5.3, "entropy_at_298_K_J_mol_K": -140.8, "parting": ["N–O 1.50 Å, order 0.77"], "forming": ["Co–O 1.82 Å, order 0.81"], "charge_on_the_first_reactants_atoms_e": 0.32, "spin_on_them": 1.04, "structure_Å": "Co 0.00 0.00 0.00; C 0.46 -1.37 1.55; H 0.42 -1.15 2.61; C -0.59 -1.91 0.77; H -1.60 -2.12 1.11; C -0.12 -1.99 -0.58; H -0.71 -2.30 -1.44; C 1.26 -1.61 -0.61; H 1.89 -1.57 -1.50; C 1.61 -1.19 0.69; H 2.58 -0.80 1.00; C 0.43 1.52 0.90; O 0.80 2.36 1.56; N -1.23 2.86 -0.80; N -1.49 2.01 -1.50; O -1.09 0.57 -1.34"}], "lowest_complexes_found": [{"what": "the products' complex", "enthalpy_over_the_free_reactants_at_298_K_kJ_mol": {"ωB97M-V": -128.3, "PW6B95-D3(BJ)": -111.5, "PBE0-D3(BJ)": -95.7, "r²SCAN-D4": -143.5, "range": "47.8 kJ/mol, 40% of their mean size", "signs": "agree"}, "entropy_at_298_K_J_mol_K": -102.7, "parting": ["N–O 3.24 Å, order 0.00"], "forming": ["Co–O 1.66 Å, order 1.43"], "charge_on_the_first_reactants_atoms_e": 0.29, "spin_on_them": 1.1}, {"what": "an intermediate with both the old and the new bonds", "enthalpy_over_the_free_reactants_at_298_K_kJ_mol": {"ωB97M-V": 41.6, "PW6B95-D3(BJ)": 55.1, "PBE0-D3(BJ)": 54.6, "r²SCAN-D4": 17.5, "range": "37.6 kJ/mol, 89% of their mean size", "signs": "agree"}, "entropy_at_298_K_J_mol_K": -148.2, "parting": ["N–O 1.38 Å, order 0.95"], "forming": ["Co–O 1.85 Å, order 0.72"], "charge_on_the_first_reactants_atoms_e": 0.34, "spin_on_them": 1.09}]}], "rates": {"°C": [100, 200, 300, 400], "log10_rate_constant_cm3_per_molecule_and_s": {"ωB97M-V": [-25.9, -23.3, -21.6, -20.4], "PW6B95-D3(BJ)": [-26.7, -23.9, -22.1, -20.8], "PBE0-D3(BJ)": [-27.1, -24.3, -22.4, -21.1], "r²SCAN-D4": [-21.9, -20.2, -19.0, -18.2], "range": [5.2, 4.1, 3.4, 2.9]}, "ωB97M-V_log10_chance_per_collision": [-16.5, -13.9, -12.3, -11.1], "ωB97M-V_limited_at_300_°C_by": "a saddle", "ωB97M-V_tunnelling_factor_at_the_highest_saddle": [1.1, 1.0, 1.0, 1.0]}, "doubts": ["N2O's saddles are easily missed. In 49 such reactions of carbonyls, half as many tries again raised three rates (6%) by two to six powers of ten, so a far faster path may exist.", "Some of these results are doubtful; see the notes after them."], "notes_on_the_results": {"doubts": ["CCSD(T) is unsure for CoOCp(CO), whose T1 diagnostic is 0.059.", "In ωB97X-D3(BJ) CoOCp(CO) has a triplet form at least 128 kJ/mol lower, in which a new C–O bond has formed, so it may not last.", "On the potential the triplet saddle's descent towards the reactants stops in a strained form, about 67 kJ/mol over them. The way between the two wasn't sought, so the barrier may be higher."]}, "run_times": ["search over shapes, conformers and spins, with the learned potential OrbMol-v2, 4 runs (2 to 14 atoms): 12 to 104 s each on 4 vCPUs (AMD EPYC, Intel Xeon).", "ωB97X-D3(BJ) relaxations and vibrations, and single points in four functionals, in PySCF, 2 runs (13 to 14 atoms): 1,400 to 4,745 s each on 8 vCPUs (AMD EPYC).", "ωB97X-D3(BJ) relaxations and vibrations, and single points in four functionals, in PySCF, 2 runs (2 to 3 atoms): 9 to 39 s each on 4 vCPUs (AMD EPYC).", "search for a reaction's path, with the learned potential OrbMol-v2, 3 runs (16 atoms): 653 to 957 s each on 16 vCPUs (AMD EPYC, Intel Xeon).", "ωB97X-D3(BJ) saddle search and vibrations, and single points in four functionals, in PySCF, 2 runs (16 atoms): 2,837 to 3,765 s each on 8 vCPUs (AMD EPYC).", "ωB97X-D3(BJ) relaxation of a complex, its vibrations, and single points in four functionals, in PySCF, 2 runs (16 atoms): 4,991 to 5,406 s each on 8 vCPUs (AMD EPYC).", "CCSD(T) in a triple-zeta basis, and MP2 in that and a quadruple-zeta one, in PySCF (13 atoms): 19,295 s on 32 vCPUs (Intel Xeon).", "CCSD(T) in a triple-zeta basis, and MP2 in that and a quadruple-zeta one, in PySCF, 2 runs (2 to 3 atoms): 11 to 19 s each on 4 vCPUs (AMD EPYC).", "CCSD(T) in PySCF, with no result as it passed its time limit: 24,004 s on 32 vCPUs (AMD EPYC).", "CCSD(T) in a triple-zeta basis, and MP2 in that and a quadruple-zeta one, in PySCF (14 atoms): 17,254 s on 60 vCPUs (Intel Xeon)."]}